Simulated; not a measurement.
{"material": "P2₁/c Ca₃WO₆(010) on Pm-3m TlBr(110)", "family": "junctions of semiconductors and insulators", "design": {"substrate": "TlBr", "film": "Ca3WO6", "fit": 1}, "method": "One abrupt interface between two stoichiometric slabs in vacuum, at 0 K, with the film strained to the substrate. Indices are on the axes of each space group's standard setting. Each crystal was relaxed beforehand in r²SCAN+rVV10 in VASP. The learned potential PET-MAD ranked its faces and endings, and with D3 chose the arrangement, and but for magnetic metals and some other magnets set the film's thinning and inner displacements and each slab's far face, which DFT holds as they are. r²SCAN+rVV10 in our DFT code (PAW, 480 eV, dipole correction) relaxed up to 6 Å on each side of the interface, and the same atoms of each slab alone, for up to three pairs of endings. The values are those of the pair with the highest work of separation less the cost of its two cuts, which is the potential's less what the bare slabs gain in DFT. Band edges are those of the unstrained bulk crystals in HSE06, plus any spin–orbit shift, lined up by the atoms' potentials in each slab's middle, and followed to the interface along any field there. The spin–orbit shifts of TlBr are HSE06's own, on that build. They're how far the whole zone's edges move, against the mean potential, when the coupling is turned on. The spin–orbit shifts of Ca₃WO₆ are from r²SCAN in VASP.", "check_against_measurements": {"summary": "The valence offsets were compared with published measurements on 103 pairs, whatever face was measured, and the conduction offsets on 40, many of them derived from measured gaps. They were 0.91 and 0.93 eV off (root mean square). Half of the valence offsets were within 0.38 eV, but 19 missed by over 1 eV, and the worst by 3.9 eV. Sorted afterwards, those with a face that is said to be made neutral by a partly filled plane, or with a warning of a field, did no better than predicting no change, and those with a gap of over 6 eV were about 1.2 eV off. The work and the dipole are unchecked. About a fifth of the library was added after this comparison: most of its magnets, ordered alloys and semimetals, every crystal of over 24 atoms, and those with Pr, Nd or a noble gas.", "properties": {"valence offset": {"bar": "missed, with a mean error in a change of 0.92 eV, against a bar of 0.35 and 1.76 for predicting no change", "least_change_taken_as_resolved": "0.95 eV"}, "conduction offset": {"bar": "missed, with a mean error in a change of 0.70 eV, against a bar of 0.35 and 1.42 for predicting no change", "least_change_taken_as_resolved": "0.95 eV"}}}, "warnings": ["Nothing tests how far the two crystals would react in time, or whether this interface could be grown. Other faces, endings or oxygen contents can give very different values."], "caution": "Some of these results are doubtful; see the notes after them.", "substrate": {"formula": "TlBr", "space_group": "Pm-3m", "lattice_lengths_A": [3.952, 3.952, 3.952], "face": "(110)", "cells_in_the_ending": 1, "outer_planes_before_relaxing": "TlBr, TlBr at 2.8 Å", "on_the_relaxed_bare_face": "each element's outermost atom lies at a depth of 0.0 Å for Br and 0.1 Å for Tl", "hse06_gap_eV": 1.81, "r2scan_rvv10_gap_without_spin_orbit_coupling_eV": 2.19, "spin_orbit_coupling_included": true, "bare_ionisation_energy_eV": 5.9, "bare_electron_affinity_eV": 4.09}, "film": {"formula": "Ca3WO6", "space_group": "P2_1/c", "lattice_lengths_A": [5.518, 5.811, 9.664], "face": "(010)", "cells_in_the_ending": 1, "outer_planes_before_relaxing": "O, O at 0.6 Å, CaO at 1.3 Å, CaW at 1.6 Å (the cut goes through a plane of O₂, and leaves it partly filled, with O)", "on_the_relaxed_bare_face": "each element's outermost atom lies at a depth of 0.0 Å for O, 1.2 Å for Ca and 1.3 Å for W", "note": "The lattice lengths are the unstrained crystal's, and the bare levels the strained film's.", "hse06_gap_eV": 4.62, "r2scan_rvv10_gap_without_spin_orbit_coupling_eV": 3.63, "spin_orbit_coupling_included": true, "bare_ionisation_energy_eV": 7.44, "bare_electron_affinity_eV": 2.82}, "fit": "1 cell of Ca₃WO₆(010) on 2 of TlBr(110), with [100] along [1-10], in 44.2 Å² and 98 atoms; the film is strained by +1.3% and −0.8% in the plane and −0.2% along its normal", "values": {"valence_offset_eV": -1.16, "conduction_offset_eV": 1.65, "work_of_separation_J_per_m2": 0.92, "shortest_distance_across_A": 2.52, "interface_dipole_eV": 0.38, "alignment": "straddling (type I), with the lower conduction edge in TlBr and the higher valence edge in TlBr"}, "standard_errors": {}, "definitions": {"valence_offset_eV": "The film's valence edge less the substrate's.", "conduction_offset_eV": "The film's conduction edge less the substrate's.", "work_of_separation_J_per_m2": "The energy to part the interface into two relaxed slabs, with the film still strained.", "shortest_distance_across_A": "The shortest distance between an atom of the substrate and one of the film.", "interface_dipole_eV": "How far joining raises the film's levels against the substrate's, from where a common vacuum level puts them."}, "search": ["the learned potential PET-MAD, with D3's dispersion, relaxed 32 placings of 2 pairs of endings, and has a work of separation of 0.94 J/m² for this one", "TlBr ends, before relaxing and in one cell of its face, in TlBr, TlBr at 2.8 Å", "Ca₃WO₆ ends, before relaxing and in one cell of its face, in O, O at 0.6 Å, CaO at 1.3 Å, CaW at 1.6 Å (the cut goes through a plane of O₂, and leaves it partly filled, with O)"], "other_endings": ["in the same DFT with Ca₃WO₆ ending in O₂, CaO at 1.0 Å, CaW at 1.3 Å, CaO at 1.6 Å, which ranks 0.06 J/m² behind: valence offset −1.73 eV, conduction offset +1.08 eV, dipole −0.28 eV and work of separation 0.84 J/m², with a bare ionisation energy of 7.36 eV for Ca₃WO₆ and O–Tl nearest across (its joined cell's furthest atom, of Br, moved 1.03 Å)"], "bonding": "shortest distance across 2.52 Å (O–Tl, the film's atom first); contacts within 1.17 times their covalent radii and 0.7 Å of both atoms' shortest: Ca–Br 6.8 per nm² at 3.02–3.03 Å", "structure": {"cell_A": [[0.0, 5.589, 0.0], [-7.905, 0.0, 0.0], [0.0, 0.0, 53.76]], "symbols": "Tl Br Tl Br Tl Br Tl Br Tl Br Tl Br Tl Br Tl Br Tl Br Tl Br Tl Br Tl Br Tl Br Tl Br O O Ca O Ca W O Ca O O O O Ca O Ca W O Ca O O O O Ca O Ca W O Ca O O O O Ca O Ca W O Ca O O O O Ca O Ca W O Ca O O O O Ca O Ca W O Ca O O O O Ca O Ca W O Ca O O", "substrate_atoms": 28, "positions_from_the_learned_potential_A": [[-3.97, 5.58, 7.29], [-1.99, 2.8, 7.29], [-3.96, 2.8, 10.04], [-1.99, 0.0, 10.03], [-3.95, 0.0, 12.91], [-1.98, 2.79, 12.91], [-3.95, 2.79, 15.71], [-1.98, 0.0, 15.71], [-3.95, 0.0, 18.5], [-1.98, 2.79, 18.5], [-3.96, 2.76, 21.3], [-1.98, 0.0, 21.26], [-4.06, 5.29, 24.65], [-1.99, 2.79, 23.89], [-0.02, 5.58, 7.29], [-5.95, 2.8, 7.29], [-0.01, 2.8, 10.04], [-5.94, 0.0, 10.03], [0.0, 0.0, 12.91], [-5.93, 2.79, 12.91], [0.0, 2.79, 15.71], [-5.93, 0.0, 15.71], [0.0, 0.0, 18.5], [-5.93, 2.79, 18.5], [-0.02, 2.82, 21.24], [-5.95, 0.0, 21.41], [-0.42, 0.09, 24.16], [-6.48, 2.91, 25.82], [-3.59, 1.63, 46.47], [-2.48, 4.57, 45.97], [-4.4, 3.4, 45.2], [-1.03, 1.26, 45.35], [-6.82, 0.71, 44.89], [-2.81, 0.62, 45.22], [-4.72, 5.58, 44.79], [-1.1, 3.44, 44.52], [-3.14, 2.12, 43.91], [-6.28, 2.61, 43.9], [-2.42, 5.18, 43.4], [-7.32, 4.93, 43.23], [-4.6, 0.63, 42.57], [-0.64, 2.69, 42.38], [-2.82, 3.37, 42.09], [-6.77, 3.38, 42.16], [-5.0, 4.05, 41.88], [-0.92, 0.47, 41.86], [-6.29, 1.82, 41.22], [-3.35, 1.52, 40.87], [-7.3, 4.32, 40.56], [-2.39, 4.61, 40.28], [-4.73, 3.31, 39.6], [-1.01, 1.24, 39.57], [-6.75, 0.6, 39.26], [-2.8, 0.59, 39.26], [-4.58, 5.54, 38.95], [-0.86, 3.47, 38.92], [-3.2, 2.17, 38.24], [-6.2, 2.47, 37.97], [-2.24, 5.26, 37.65], [-7.15, 4.97, 37.38], [-4.81, 0.68, 36.7], [-0.63, 2.74, 36.67], [-2.79, 3.39, 36.36], [-6.75, 3.39, 36.36], [-4.96, 4.04, 36.05], [-0.78, 0.52, 36.02], [-6.34, 1.82, 35.34], [-3.35, 1.52, 35.07], [-7.3, 4.32, 34.76], [-2.39, 4.61, 34.48], [-4.73, 3.31, 33.8], [-1.01, 1.24, 33.77], [-6.75, 0.6, 33.46], [-2.8, 0.59, 33.46], [-4.58, 5.54, 33.15], [-0.86, 3.47, 33.12], [-3.2, 2.17, 32.44], [-6.2, 2.47, 32.17], [-2.23, 5.24, 31.89], [-7.2, 4.97, 31.57], [-4.78, 0.73, 30.91], [-0.61, 2.73, 30.86], [-2.78, 3.41, 30.61], [-6.76, 3.42, 30.56], [-4.96, 4.1, 30.31], [-0.88, 0.51, 30.21], [-6.24, 1.89, 29.47], [-3.27, 1.53, 29.36], [-7.31, 4.34, 28.94], [-2.44, 4.65, 28.77], [-4.6, 3.39, 28.14], [-0.94, 1.26, 28.02], [-6.7, 0.58, 27.71], [-2.77, 0.67, 27.65], [-4.54, 5.57, 27.32], [-1.15, 3.44, 27.35], [-3.12, 2.28, 26.83], [-2.04, 5.32, 26.19]], "relaxed_positions_A": [[-3.97, 5.58, 7.29], [-1.99, 2.8, 7.29], [-3.96, 2.8, 10.04], [-1.99, 0.0, 10.03], [-3.95, 0.0, 12.91], [-1.98, 2.79, 12.91], [-3.95, 2.79, 15.71], [-1.98, 0.0, 15.71], [-3.95, 0.0, 18.5], [-1.98, 2.79, 18.5], [-3.96, 2.76, 21.28], [-2.0, -0.01, 21.24], [-4.05, 5.29, 24.63], [-2.0, 2.77, 23.86], [-0.02, 5.58, 7.29], [-5.95, 2.8, 7.29], [-0.01, 2.8, 10.04], [-5.94, 0.0, 10.03], [0.0, 0.0, 12.91], [-5.93, 2.79, 12.91], [0.0, 2.79, 15.71], [-5.93, 0.0, 15.71], [0.0, 0.0, 18.5], [-5.93, 2.79, 18.5], [-0.02, 2.81, 21.22], [-5.96, -0.0, 21.39], [-0.42, 0.07, 24.13], [-6.48, 2.94, 25.8], [-3.58, 1.63, 46.46], [-2.47, 4.57, 45.95], [-4.39, 3.4, 45.18], [-1.03, 1.26, 45.33], [-6.81, 0.72, 44.88], [-2.81, 0.62, 45.21], [-4.71, 5.59, 44.77], [-1.09, 3.44, 44.5], [-3.13, 2.12, 43.89], [-6.27, 2.61, 43.88], [-2.42, 5.19, 43.38], [-7.32, 4.93, 43.21], [-4.6, 0.64, 42.55], [-0.64, 2.7, 42.37], [-2.82, 3.38, 42.07], [-6.76, 3.39, 42.14], [-4.99, 4.05, 41.86], [-0.91, 0.48, 41.84], [-6.28, 1.82, 41.2], [-3.34, 1.52, 40.85], [-7.3, 4.32, 40.54], [-2.39, 4.62, 40.26], [-4.73, 3.31, 39.58], [-1.0, 1.25, 39.55], [-6.74, 0.6, 39.24], [-2.79, 0.6, 39.24], [-4.58, 5.54, 38.94], [-0.85, 3.48, 38.91], [-3.2, 2.17, 38.22], [-6.2, 2.47, 37.95], [-2.24, 5.26, 37.64], [-7.15, 4.97, 37.36], [-4.81, 0.68, 36.68], [-0.62, 2.75, 36.65], [-2.79, 3.39, 36.34], [-6.74, 3.4, 36.34], [-4.96, 4.04, 36.04], [-0.77, 0.52, 36.01], [-6.34, 1.82, 35.32], [-3.34, 1.52, 35.05], [-7.3, 4.32, 34.74], [-2.39, 4.62, 34.46], [-4.73, 3.31, 33.78], [-1.0, 1.25, 33.75], [-6.74, 0.6, 33.44], [-2.79, 0.6, 33.44], [-4.58, 5.54, 33.13], [-0.85, 3.48, 33.11], [-3.2, 2.17, 32.42], [-6.2, 2.47, 32.15], [-2.22, 5.24, 31.87], [-7.18, 4.98, 31.55], [-4.78, 0.73, 30.89], [-0.6, 2.74, 30.84], [-2.78, 3.41, 30.6], [-6.75, 3.42, 30.54], [-4.95, 4.09, 30.3], [-0.85, 0.51, 30.2], [-6.25, 1.89, 29.45], [-3.26, 1.54, 29.34], [-7.3, 4.35, 28.92], [-2.43, 4.65, 28.74], [-4.59, 3.41, 28.12], [-0.93, 1.26, 28.0], [-6.7, 0.58, 27.68], [-2.77, 0.68, 27.64], [-4.54, 5.58, 27.3], [-1.14, 3.44, 27.33], [-3.11, 2.29, 26.82], [-2.05, 5.32, 26.16]], "largest_force_eV_per_A": 0.073}, "notes_on_the_results": {"warnings": ["Ca₃WO₆'s bare levels, and so the dipole, are those of its partly filled plane, and may be far from a real surface's. So may the line-up, where the crystals hardly bond.", "The joined cell has rearranged, moving an atom of Br in TlBr by 1.8 Å, and another search could end elsewhere.", "The comparison with measurements had no search of the whole zone, and took every spin–orbit shift from r²SCAN, so it doesn't test how the edges of TlBr are found here."]}, "run_times": ["structure search with the learned potential PET-MAD and D3 (98 atoms): 308 s on 16 vCPUs (AMD EPYC).", "r²SCAN+rVV10 potentials and edges of a bulk crystal in our DFT code, 2 runs (2 to 20 atoms): 5 to 10 s each on 16 vCPUs (Intel Xeon).", "HSE06 band edges of a bulk crystal in our DFT code (2 atoms): 5 s on 16 vCPUs (AMD EPYC).", "HSE06 band edges of a bulk crystal in our DFT code (20 atoms): 14 s on 60 vCPUs (Intel Xeon).", "r²SCAN+rVV10 relaxation of a slab in our DFT code, 5 runs (28 to 98 atoms): 25 to 481 s each on 16 vCPUs (AMD EPYC, Intel Xeon).", "r²SCAN+rVV10 single point of a slab in our DFT code, 5 runs (28 to 98 atoms): 17 to 243 s each on 16 vCPUs (AMD EPYC, Intel Xeon).", "HSE06 band edges of TlBr, at listed points and over the zone, in our DFT code (2 atoms): 7 s on 16 vCPUs (AMD EPYC).", "HSE06 band edges of TlBr over the zone, without and with spin–orbit coupling, each started from r²SCAN, in our DFT code (2 atoms): 58 s on 16 vCPUs (Intel Xeon).", "HSE06 band edges of Ca₃WO₆, at listed points and over the zone, in our DFT code (20 atoms): 19 s on 16 vCPUs (Intel Xeon)."]}